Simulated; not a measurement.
{"series": "Adsorption of the carboxylic acids, RCOOH, on Si(111), with one H on each top Si atom", "what_changes": "the group R", "about": "These values are gathered from the members' own records, and the series may have further members that aren't given here. A pair of members is compared in the methods that have both. The methods disagree on it if two put it in opposite orders, each by more than any stated margin, and it's otherwise too close to tell if one is within that margin. Signs are counted likewise. A percentage is null where the mean size is within the margin. Agreement between methods doesn't show that they're right.", "quantities": [{"quantity": "adsorption energy, in eV", "methods_and_checks": ["Plane-wave PAW DFT, with one adsorbate in a periodic slab's cell. A learned potential proposed the poses, r²SCAN+rVV10 relaxed the best, and the other functionals took its lowest structure, which they relaxed again on metals and left as it was elsewhere, so another form may be lower in them. Each value is for the lowest structure found in which the adsorbate stays whole, counted from the clean slab and the free adsorbate, and is negative for binding. A member that reacted in every start, or in effect in its lowest structure, is missing. Reactions weren't searched for and no barrier was calculated, so a member with no remark on a lower product may be only metastable too. Members can also differ in their cell, as each one's coverage shows, and unlike surfaces in their slab's thickness and in how fully they're ended."], "members": [{"member": "HCOOH", "note": "0.9 per nm²; no bond to the surface; its class is unchecked against measurements", "r²SCAN+rVV10": -0.19, "rev-vdW-DF2": -0.16, "RPBE-D3": -0.17, "HSE06-D3": -0.2, "ωB97M-V": -0.2}, {"member": "AcOH", "note": "0.9 per nm²; no bond to the surface; the search also met a lower product of a reaction, at -1.03 eV in r²SCAN+rVV10; its class is unchecked against measurements", "r²SCAN+rVV10": -0.23, "rev-vdW-DF2": -0.21, "RPBE-D3": -0.2, "HSE06-D3": -0.25, "ωB97M-V": -0.25}, {"member": "EtCOOH", "note": "0.9 per nm²; no bond to the surface; its class is unchecked against measurements", "r²SCAN+rVV10": -0.27, "rev-vdW-DF2": -0.26, "RPBE-D3": -0.25, "HSE06-D3": -0.31, "ωB97M-V": -0.31}, {"member": "CF3COOH", "note": "0.9 per nm²; no bond to the surface; the search also met a lower product of a reaction, at -1.44 eV in r²SCAN+rVV10; its class is unchecked against measurements", "r²SCAN+rVV10": -0.26, "rev-vdW-DF2": -0.24, "RPBE-D3": -0.21, "HSE06-D3": -0.27, "ωB97M-V": -0.27}], "agreement": {"margin": 0.05, "all methods": {"on_each_member's_sign": {"agree": 4, "disagree": 0}, "on_each_pair's_order": {"agree": 1, "disagree": 0, "too_close_to_tell": 5}}, "rev-vdW-DF2 against r²SCAN+rVV10": {"on_each_member's_sign": {"agree": 4, "disagree": 0}, "on_each_pair's_order": {"agree": 2, "disagree": 0, "too_close_to_tell": 4}, "mean_difference": 0.02, "mean_absolute_difference_as_percent_of_the_mean_size": 8.4, "mean_absolute_difference_in_changes_between_members_as_percent_of_their_mean_size": null}, "RPBE-D3 against r²SCAN+rVV10": {"on_each_member's_sign": {"agree": 4, "disagree": 0}, "on_each_pair's_order": {"agree": 1, "disagree": 0, "too_close_to_tell": 5}, "mean_difference": 0.03, "mean_absolute_difference_as_percent_of_the_mean_size": 12.6, "mean_absolute_difference_in_changes_between_members_as_percent_of_their_mean_size": null}, "HSE06-D3 against r²SCAN+rVV10": {"on_each_member's_sign": {"agree": 4, "disagree": 0}, "on_each_pair's_order": {"agree": 2, "disagree": 0, "too_close_to_tell": 4}, "mean_difference": -0.02, "mean_absolute_difference_as_percent_of_the_mean_size": 8.4, "mean_absolute_difference_in_changes_between_members_as_percent_of_their_mean_size": null}, "ωB97M-V against r²SCAN+rVV10": {"on_each_member's_sign": {"agree": 4, "disagree": 0}, "on_each_pair's_order": {"agree": 2, "disagree": 0, "too_close_to_tell": 4}, "mean_difference": -0.02, "mean_absolute_difference_as_percent_of_the_mean_size": 8.4, "mean_absolute_difference_in_changes_between_members_as_percent_of_their_mean_size": null}}}]}